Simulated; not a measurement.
{"film": "amorphous Ga–Zn oxide (Ga:Zn = 2:1)", "defect": "an added H₂ molecule", "series": "H₂ molecules in amorphous Ga–Zn oxide (Ga:Zn = 2:1), from site to site", "method": "Plane-wave PAW DFT in our DFT code, at the one k-point (¼, ¼, ¼) and at the film's own fixed lattice. r²SCAN found the structures, with the middle of a smooth cutoff at 330 eV in the searches and then at 540 eV. HSE06, DD-PBE0 and HISS are single points at those structures, at 510 eV. DD-PBE0 has 1/ε∞ = 0.313 of exact exchange, by the film's calculated ε∞, and HISS is a double range-separated hybrid. An even number of electrons was relaxed without spin, and then tested for a lower magnetic state in r²SCAN, but in the hybrids only at saddles with a narrow gap. \"HSE06, relaxed\" is no single point, but has each structure converged again in HSE06. At each charge DFT relaxed starting structures about the site, and for a full shell that stayed there a learned potential proposed more. The lowest form at the site was taken, which needn't be the lowest in the cell. Where hops were searched, it then settled, step by step, into any lower minimum that it reaches with its electrons kept, either over less than 0.2 eV or, if that minimum is no hop away, by a way no higher than its lowest hop. Values are for the settled form unless they say otherwise. Only intact H₂ was searched, and a split pair may lie lower. Its turning is treated as a harmonic vibration, which is crude in a wide void. A hop moves an O or H by over 1.5 Å to another site, or changes what an H is bonded to. It keeps any trapped electrons at every minimum and saddle on its way, and in r²SCAN has a barrier back of at least 0.15 eV. Its barrier is r²SCAN's highest saddle over the start, with no zero-point energy or correction for images. Where it has several, those within 0.1 eV of that one were tested too, and some lower ones, as where its prefactor is large. Its rate adds the waiting time over any of them that lengthens the wait by a quarter or more in some method. An untested one may still be the slowest. A rate is along that one way, and counts no time in any minimum but the start. A hop's end may fall further. A single hop may be undone, so these aren't the activation energies of diffusion. Climbing-image nudged elastic bands (NEBs) ran towards the likeliest neighbouring minima. A saddle was sought at each hump, and any that converged was relaxed down both sides, until saddles, or NEBs with no hump, joined the two ends, or a few rounds had run. The lowest hops found are given, with each sort of end in turn. Rates are from harmonic transition-state theory with quantum modes and no thermal expansion, times Skodje and Truhlar's tunnelling factor for a parabolic barrier. A prefactor is one saddle's rate divided by exp(−barrier/kT), so it includes the zero-point energy, which the barrier leaves out. Every method's rate has r²SCAN's prefactor, in which any other mode within 15 cm⁻¹ of zero counts as 15. The modes are the whole cell's, at the lower cutoff. Structures and charges are r²SCAN's. In, Ga and Zn count as bonded to O within 2.65, 2.35 and 2.5 Å, and to H within 2.45, 2.2 and 2.25. A bond to O is broken or made if it passes that by 0.15 Å on both sides. Coordinates are in Å from the O, the vacant site, the H or the middle of two H.", "film's_making": "The film is modelled by 8 cubic, periodic and stoichiometric cells of 168 atoms, with no surface and no hydrogen of their own. A learned potential cooled each from a melt, at 10 K/ps from 1,900 to 700 K, at no pressure. r²SCAN relaxed the cells to zero pressure, though a cube keeps a shear stress of about 1 GPa, and aged them: it put a vacancy (neutral, and +2) or a proton at each O, or a hydride beside each metal atom, relaxed, undid that and relaxed again, and kept any form that was over 0.04 eV lower with no O–O or metal–metal bond. A wider search can still find lower ones. A sputtered or ALD film isn't made so, and its structure may differ.", "known_errors": "At 34 sites r²SCAN's search was repeated with twice the effort and another seed. Of their 50 lowest barriers, 37 stayed within 0.05 eV. The rest moved by a median of 24%, and three several-fold, mostly as the defect began in another form. At the full cutoff and with opposite finite differences, 12 hops' r²SCAN prefactors moved by 0.08 of a decade (root mean square; 20%), but the harmonic approximation itself wasn't tested. Converged again in cells eight times as large, in r²SCAN at the lower cutoff, 61 barriers moved by 0.10 eV (root mean square; 12% of their mean), and most where the defect rearranges the film widely. Nine more had saddles whose filled level lay over r²SCAN's conduction edge or within 0.3 eV of it, and at least four of those ionised. Even with their electrons kept at the defect, the nine fell by 25% on average (17% in HSE06 at those structures), and two by over 75%. At the same structures, 31 r²SCAN barriers differed in VASP by 0.05 eV (root mean square; 6%). Against the RPA at the same structures, 36 barriers of defects with H were on average 12% lower in r²SCAN, and 7 to 8% in HSE06 and DD-PBE0, while HISS's scattered by 12%. For 24 of bare vacancies, the root mean square difference was 5% in HSE06 and DD-PBE0, 10% in r²SCAN and 14% in HISS.", "lab_check": "We found no measured barrier or rate that is known to be this defect's, so these values are unchecked. Models of films' anneals and transistors' drift that were built on like calculations have missed their tests against measurements.", "cell": {"atoms": "Ga48 Zn24 O96", "side_Å": 12.94, "film's_density_g/cm³": 5.08}, "site": "cell 8, site 104, an O that was chosen beside its cell's widest void", "charges": [{"charge": "0", "start": {"hydrogen_is": "H₂", "hydrogen": [{"nearest_O_Å": 2.577, "other_H_Å": 0.746, "Bader_charge_e": -0.02}, {"nearest_O_Å": 2.63, "other_H_Å": 0.746, "Bader_charge_e": 0.01}]}, "search": "66 relaxations at neighbouring places, 44 NEBs and 41 saddles", "hops": [{"hop": "H₂ moves to another place", "saddles_on_the_way": 2, "H_moves_Å": [4.61, 3.52], "film's_change": {"furthest_move": "Zn by 0.85 Å", "move_over_0.5_Å": "1 Zn and 1 O", "bonds_broken": "1 Zn–O", "bonds_made": "2 Zn–O"}, "saddle": {"its_unstable_mode_moves_most": "H", "hydrogen": [{"nearest_O_Å": 2.181, "other_H_Å": 0.745, "Bader_charge_e": -0.04}, {"nearest_O_Å": 2.013, "other_H_Å": 0.745, "Bader_charge_e": 0.02}], "atoms_within_3.5_Å_of_the_moving_H_xyz": "H 0.00 0.00 0.00; H 0.57 -0.13 -0.47; O -1.61 -1.46 0.22; Zn -2.26 0.25 1.07; O 1.55 1.89 0.72; O -0.94 0.69 2.33; O 2.08 -0.23 -1.79; Zn 1.87 1.64 -1.29; Ga -1.24 -2.03 -1.53; Ga 0.27 2.01 2.03; O -0.61 -0.92 -2.90; Ga -0.84 -2.67 1.40; O 0.96 -3.01 1.41; O 0.23 -3.16 -1.44", "imaginary_wavenumber_cm⁻¹": 268}, "end": {"hydrogen_is": "H₂", "hydrogen": [{"nearest_O_Å": 2.388, "other_H_Å": 0.746, "Bader_charge_e": -0.01}, {"nearest_O_Å": 2.331, "other_H_Å": 0.746, "Bader_charge_e": -0.01}]}, "end_over_the_start_eV": {"r²SCAN": 0.16, "HSE06": 0.16, "DD-PBE0": 0.15, "HISS": 0.15, "HSE06, relaxed": 0.16}, "barrier_eV": {"r²SCAN": 0.51, "HSE06": 0.5, "DD-PBE0": 0.49, "HISS": 0.48, "HSE06, relaxed": 0.5}, "barrier's_range_across_methods": {"eV": 0.03, "percent_of_their_mean": 7}, "zero-point_change_eV": 0.03, "rates": {"100 °C": {"prefactor_THz": 1.4, "log10_of_the_rate_per_second": {"r²SCAN": 5.2, "HSE06": 5.3, "DD-PBE0": 5.5, "HISS": 5.7, "HSE06, relaxed": 5.3}, "range_in_decades": 0.5, "H's_rate_over_D's": 1.2}, "250 °C": {"prefactor_THz": 1.6, "log10_of_the_rate_per_second": {"r²SCAN": 7.3, "HSE06": 7.4, "DD-PBE0": 7.4, "HISS": 7.6, "HSE06, relaxed": 7.3}, "range_in_decades": 0.3, "H's_rate_over_D's": 1.3}, "400 °C": {"prefactor_THz": 1.7, "log10_of_the_rate_per_second": {"r²SCAN": 8.4, "HSE06": 8.5, "DD-PBE0": 8.5, "HISS": 8.7, "HSE06, relaxed": 8.5}, "range_in_decades": 0.3, "H's_rate_over_D's": 1.3}}}, {"hop": "H₂ moves to another place", "saddles_on_the_way": 2, "H_moves_Å": [4.41, 4.62], "film's_change": {"furthest_move": "Zn by 0.76 Å", "move_over_0.5_Å": "1 Zn", "bonds_broken": "1 Zn–O", "bonds_made": "1 Zn–O"}, "saddle": {"its_unstable_mode_moves_most": "H", "hydrogen": [{"nearest_O_Å": 2.308, "other_H_Å": 0.743, "Bader_charge_e": 0.02}, {"nearest_O_Å": 2.321, "other_H_Å": 0.743, "Bader_charge_e": -0.03}], "atoms_within_3.5_Å_of_the_moving_H_xyz": "H 0.00 0.00 0.00; H -0.44 0.59 0.09; O -1.36 -1.64 -0.91; O 1.59 0.79 1.55; Ga -1.31 -0.20 -2.10; Ga 1.49 2.13 0.32; Zn -0.31 -2.69 0.49; O -2.25 1.20 -1.21; Ga 2.24 -0.90 1.57; O 0.85 -2.06 1.83; O -0.19 2.92 0.19; O 0.01 0.82 -2.91; O 2.42 1.99 -1.26; Zn 0.49 0.84 3.30; O -1.10 1.67 2.83; Ga -1.58 2.95 -1.00", "imaginary_wavenumber_cm⁻¹": 221}, "end": {"hydrogen_is": "H₂", "hydrogen": [{"nearest_O_Å": 2.436, "other_H_Å": 0.745, "Bader_charge_e": -0.01}, {"nearest_O_Å": 2.345, "other_H_Å": 0.745, "Bader_charge_e": 0.0}]}, "end_over_the_start_eV": {"r²SCAN": 0.18, "HSE06": 0.2, "DD-PBE0": 0.19, "HISS": 0.18, "HSE06, relaxed": 0.19}, "barrier_eV": {"r²SCAN": 0.53, "HSE06": 0.52, "DD-PBE0": 0.52, "HISS": 0.52, "HSE06, relaxed": 0.52}, "barrier's_range_across_methods": {"eV": 0.01, "percent_of_their_mean": 1}, "zero-point_change_eV": 0.03, "rates": {"100 °C": {"prefactor_THz": 1.0, "log10_of_the_rate_per_second": {"r²SCAN": 4.9, "HSE06": 4.9, "DD-PBE0": 5.0, "HISS": 5.0, "HSE06, relaxed": 5.0}, "range_in_decades": 0.1, "H's_rate_over_D's": 1.2}, "250 °C": {"prefactor_THz": 1.2, "log10_of_the_rate_per_second": {"r²SCAN": 7.0, "HSE06": 7.0, "DD-PBE0": 7.1, "HISS": 7.1, "HSE06, relaxed": 7.0}, "range_in_decades": 0.1, "H's_rate_over_D's": 1.3}, "400 °C": {"prefactor_THz": 1.3, "log10_of_the_rate_per_second": {"r²SCAN": 8.2, "HSE06": 8.2, "DD-PBE0": 8.2, "HISS": 8.2, "HSE06, relaxed": 8.2}, "range_in_decades": 0.1, "H's_rate_over_D's": 1.3}}}, {"hop": "from H₂ to one H on metal and a hydroxyl", "saddles_on_the_way": 3, "H_moves_Å": [1.37, 0.46], "film's_change": {"furthest_move": "O by 1.43 Å", "move_over_0.5_Å": "2 O and 4 Zn", "bonds_broken": "1 Ga–O and 3 Zn–O", "bonds_made": "1 Ga–O and 5 Zn–O"}, "saddle": {"its_unstable_mode_moves_most": "H", "hydrogen": [{"nearest_O_Å": 1.255, "next_O_Å": 2.62, "between_those_O_Å": 3.21, "nearest_O's_metals": "Ga at 1.88 Å (4 O), Ga at 1.95 Å (4 O), Zn at 2.40 Å (4 O)", "other_H_Å": 0.983, "Bader_charge_e": 0.42}, {"nearest_O_Å": 2.221, "its_metals": "Zn at 1.71 Å (3 O)", "other_H_Å": 0.983, "Bader_charge_e": -0.4}], "atoms_within_3.5_Å_of_the_moving_H_xyz": "H 0.00 0.00 0.00; H 0.38 -0.76 0.49; O -0.69 0.97 -0.39; Zn 2.08 -0.91 0.62; Ga -2.31 0.43 0.39; Zn 1.48 1.97 -0.59; O 2.39 0.32 -1.02; O -0.04 -0.86 -2.81; O -2.38 -0.88 1.67; Ga -1.07 2.16 -1.89; Ga 1.75 -0.42 -2.65; O -2.30 -1.98 -1.06; O 1.49 2.69 1.15; Ga -0.88 -2.39 -2.18; O 0.41 -3.23 -1.13", "imaginary_wavenumber_cm⁻¹": 700}, "end": {"hydrogen_is": "one H on metal and a hydroxyl", "hydrogen": [{"nearest_O_Å": 0.982, "next_O_Å": 2.54, "between_those_O_Å": 3.25, "nearest_O's_metals": "Ga at 1.89 Å (4 O), Ga at 1.95 Å (4 O)", "other_H_Å": 1.687, "Bader_charge_e": 0.61}, {"nearest_O_Å": 2.474, "its_metals": "Zn at 1.58 Å (3 O)", "other_H_Å": 1.687, "Bader_charge_e": -0.44}]}, "end_over_the_start_eV": {"r²SCAN": 0.64, "HSE06": 0.68, "DD-PBE0": 0.74, "HISS": 0.93, "HSE06, relaxed": 0.67}, "barrier_eV": {"r²SCAN": 0.86, "HSE06": 0.96, "DD-PBE0": 1.07, "HISS": 1.29, "HSE06, relaxed": 0.96}, "barrier's_range_across_methods": {"eV": 0.43, "percent_of_their_mean": 42}, "zero-point_change_eV": -0.08, "rates": {"100 °C": {"prefactor_THz": 41.0, "log10_of_the_rate_per_second": {"r²SCAN": 2.0, "HSE06": 0.6, "DD-PBE0": -0.8, "HISS": -3.8, "HSE06, relaxed": 0.7}, "range_in_decades": 5.8, "H's_rate_over_D's": 2.3}, "250 °C": {"prefactor_THz": 16.0, "log10_of_the_rate_per_second": {"r²SCAN": 4.9, "HSE06": 3.9, "DD-PBE0": 2.9, "HISS": 0.8, "HSE06, relaxed": 4.0}, "range_in_decades": 4.1, "H's_rate_over_D's": 2.2}, "400 °C": {"prefactor_THz": 9.1, "log10_of_the_rate_per_second": {"r²SCAN": 6.5, "HSE06": 5.8, "DD-PBE0": 5.0, "HISS": 3.3, "HSE06, relaxed": 5.8}, "range_in_decades": 3.2, "H's_rate_over_D's": 2.0}}}]}], "note_on_the_runs": "A run of rough relaxations has up to four, with the time of all and the steps of the longest.", "run_times": ["rough r²SCAN relaxations of a search, in our DFT code, 18 runs (170 atoms): 122 to 2,940 s each on 4 vCPUs (AMD EPYC, Intel Xeon).", "rough r²SCAN bands, with their saddles and descents, in our DFT code, 26 runs (170 atoms): 159 to 4,547 s each on 4 vCPUs (AMD EPYC, Intel Xeon).", "rough r²SCAN bands, with their saddles and descents, in our DFT code, 18 runs (170 atoms): 182 to 2,534 s each on 8 vCPUs (AMD EPYC, Intel Xeon).", "r²SCAN saddle search and single point, in our DFT code, 3 runs (170 atoms): 560 to 1,003 s each on 8 vCPUs (Intel Xeon).", "single points in HSE06, DD-PBE0, HISS, with the search for lower states, in our DFT code, 6 runs (170 atoms): 41 to 60 s each on one H100.", "HSE06 saddle search and single point, in our DFT code, 3 runs (170 atoms): 25 to 33 s each on one H100.", "r²SCAN relaxation and single point, in our DFT code, 3 runs (170 atoms): 205 to 743 s each on 8 vCPUs (AMD EPYC, Intel Xeon).", "HSE06 relaxation and single point, in our DFT code, 3 runs (170 atoms): 21 to 27 s each on one H100.", "the whole cell's rough r²SCAN force constants, by finite differences, in our DFT code, 4 runs (170 atoms): 170 to 220 s each on one H100."]}